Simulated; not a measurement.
{"series": "Adsorption of the β-diketones on Ir(111), with a quarter layer of O in fcc hollows (2×2)", "what_changes": "the end groups", "about": "These values are gathered from the members' own records, and the series may have further members that aren't given here. A pair of members is compared in the methods that have both. The methods disagree on it if two put it in opposite orders, each by more than any stated margin, and it's otherwise too close to tell if one is within that margin. Signs are counted likewise. A percentage is null where the mean size is within the margin. Agreement between methods doesn't show that they're right.", "quantities": [{"quantity": "adsorption energy, in eV", "methods_and_checks": ["Plane-wave PAW DFT, with one adsorbate in a periodic slab's cell. A learned potential proposed the poses, r²SCAN+rVV10 relaxed the best, and the other functionals took its lowest structure, which they relaxed again on metals and left as it was elsewhere, so another form may be lower in them. Each value is for the lowest structure found in which the adsorbate stays whole, counted from the clean slab and the free adsorbate, and is negative for binding. A member that reacted in every start, or in effect in its lowest structure, is missing. Reactions weren't searched for and no barrier was calculated, so a member with no remark on a lower product may be only metastable too. Members can also differ in their cell, as each one's coverage shows, and unlike surfaces in their slab's thickness and in how fully they're ended."], "members": [{"member": "Hacac", "note": "1.0 per nm²; C bonded to the surface's O at 1.35 Å, with 2 Ir–O bonds of the slab opened; its class is unchecked against measurements", "r²SCAN+rVV10": -1.68, "rev-vdW-DF2": -1.34, "vdW-DF2": -0.37}, {"member": "Htfac", "note": "1.0 per nm²; C bonded to the surface's O at 1.32 Å, with 2 Ir–O bonds of the slab opened; its class is unchecked against measurements", "r²SCAN+rVV10": -2.05, "rev-vdW-DF2": -1.57}, {"member": "Hhfac", "note": "1.0 per nm²; C bonded to the surface's O at 1.33 Å, with 2 Ir–O bonds of the slab opened; its class is unchecked against measurements", "r²SCAN+rVV10": -1.9, "rev-vdW-DF2": -1.37, "vdW-DF2": -0.32}]}]}